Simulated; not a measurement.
{"series": "Adsorption of SiCl4 on GaN(10-10)", "what_changes": "how the surface is ended", "about": "These values are gathered from the members' own records, and the series may have further members that aren't given here. A pair of members is compared in the methods that have both. The methods disagree on it if two put it in opposite orders, each by more than any stated margin, and it's otherwise too close to tell if one is within that margin. Signs are counted likewise. A percentage is null where the mean size is within the margin. Agreement between methods doesn't show that they're right.", "quantities": [{"quantity": "adsorption energy, in eV", "methods_and_checks": ["Plane-wave PAW DFT, with one adsorbate in a periodic slab's cell. A learned potential proposed the poses, r²SCAN+rVV10 relaxed the best, and the other functionals took its lowest structure, which they relaxed again on metals and left as it was elsewhere, so another form may be lower in them. Each value is for the lowest structure found in which the adsorbate stays whole, counted from the clean slab and the free adsorbate, and is negative for binding. A member that reacted in every start, or in effect in its lowest structure, is missing. Reactions weren't searched for and no barrier was calculated, so a member with no remark on a lower product may be only metastable too. Members can also differ in their cell, as each one's coverage shows, and unlike surfaces in their slab's thickness and in how fully they're ended."], "members": [{"member": "bare GaN(10-10)", "note": "1.0 per nm²; Cl partly bonded to the surface's Ga at 2.67 Å; the search also met a lower product of a reaction, at -3.01 eV in r²SCAN+rVV10; its class is unchecked against measurements", "r²SCAN+rVV10": -0.65, "rev-vdW-DF2": -0.53, "RPBE-D3": -0.57, "HSE06-D3": -0.81, "ωB97M-V": -0.71}, {"member": "GaN(10-10), with one F on each top Ga and one H on each top N", "note": "1.0 per nm²; no bond to the surface; the search also met a lower product of a reaction, at -1.43 eV in r²SCAN+rVV10; its class is unchecked against measurements", "r²SCAN+rVV10": -0.51, "rev-vdW-DF2": -0.39, "RPBE-D3": -0.44, "HSE06-D3": -0.57, "ωB97M-V": -0.54}, {"member": "GaN(10-10), with one NH₂ on each top Ga and one H on each top N", "note": "1.0 per nm²; Si bonded to the surface's N at 1.95 Å, hydrogen-bonded; the search also met a lower product of a reaction, at -1.53 eV in r²SCAN+rVV10; its class is unchecked against measurements", "r²SCAN+rVV10": -1.2, "rev-vdW-DF2": -1.02, "RPBE-D3": -1.07, "HSE06-D3": -1.4, "ωB97M-V": -1.25}, {"member": "GaN(10-10), with one OH on each top Ga and one H on each top N", "note": "1.0 per nm²; Si bonded to the surface's O at 1.87 Å, hydrogen-bonded; the search also met a lower product of a reaction, at -1.71 eV in r²SCAN+rVV10; its class is unchecked against measurements", "r²SCAN+rVV10": -0.74, "rev-vdW-DF2": -0.53, "RPBE-D3": -0.34, "HSE06-D3": -0.84, "ωB97M-V": -0.84}], "agreement": {"margin": 0.05, "all methods": {"on_each_member's_sign": {"agree": 4, "disagree": 0}, "on_each_pair's_order": {"agree": 4, "disagree": 2}}, "rev-vdW-DF2 against r²SCAN+rVV10": {"on_each_member's_sign": {"agree": 4, "disagree": 0}, "on_each_pair's_order": {"agree": 5, "disagree": 0, "too_close_to_tell": 1}, "mean_difference": 0.157, "mean_absolute_difference_as_percent_of_the_mean_size": 20.3, "mean_absolute_difference_in_changes_between_members_as_percent_of_their_mean_size": 15.3}, "RPBE-D3 against r²SCAN+rVV10": {"on_each_member's_sign": {"agree": 4, "disagree": 0}, "on_each_pair's_order": {"agree": 4, "disagree": 2}, "mean_difference": 0.17, "mean_absolute_difference_as_percent_of_the_mean_size": 21.9, "mean_absolute_difference_in_changes_between_members_as_percent_of_their_mean_size": 48.1}, "HSE06-D3 against r²SCAN+rVV10": {"on_each_member's_sign": {"agree": 4, "disagree": 0}, "on_each_pair's_order": {"agree": 5, "disagree": 0, "too_close_to_tell": 1}, "mean_difference": -0.13, "mean_absolute_difference_as_percent_of_the_mean_size": 16.8, "mean_absolute_difference_in_changes_between_members_as_percent_of_their_mean_size": 22.2}, "ωB97M-V against r²SCAN+rVV10": {"on_each_member's_sign": {"agree": 4, "disagree": 0}, "on_each_pair's_order": {"agree": 6, "disagree": 0}, "mean_difference": -0.06, "mean_absolute_difference_as_percent_of_the_mean_size": 7.7, "mean_absolute_difference_in_changes_between_members_as_percent_of_their_mean_size": 10.2}}}]}